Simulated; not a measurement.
{"property": "segregation of a dopant, solute or vacancy to a planar fault", "host": "CdSe", "host_structure": "wurtzite", "fault": "I2 stacking fault on (0 0 0 1)", "guest": "As on a site of Se, at a charge of −1", "series": ["Guests on sites of Se at the I2 stacking fault on (0 0 0 1) in wurtzite CdSe"], "definition": "A segregation energy is that of the cell with the guest at a site, less that with it at the reference, 13.7 Å from the fault's middle. A negative one means that the fault binds the guest. The cell has a uniform background of opposite charge, and no free carriers. The record is for this charge alone, which needn't be the stable one. The fault is polar: in r²SCAN an electron's potential energy steps by −0.051 eV across it, as the height rises towards the cation face. So a negative guest lies 0.051 eV higher anywhere below the fault, until free carriers screen the step. Its energies are shifted to count from the crystal on the other side, with the repeated cell's own field taken out. Every method takes r²SCAN's step, so they agree more than they otherwise would. ", "method": "r²SCAN in VASP 6.6.1, with plane waves and PAW, in a fixed periodic cell of 192 sites, in which the faults lie 28 Å apart and the guest 15.1 Å from its images. The learned potential PET-MAD, which knows no charge, relaxed 20 starts, with the guest or its neighbours pushed off each site. r²SCAN relaxed every atom, from each ideal site, shaken and without symmetry. It took the PAW files Se, Cd and As, and our own optimiser moved the atoms. Any Bader charges are critic2's, on VASP's grid, and any moments are within the PAW spheres. The plane waves had a cutoff of 350 eV, with Gaussian smearing of 0.01 eV, and energies are taken to zero width. The k-mesh was 2×2×1, shifted off Γ. Each final structure was run with and without spin, unless it had closed shells and a gap of over 0.4 eV, and the lower state kept. HSE06 and PBEsol repeated the main sites as single points on r²SCAN's structures, at 350 and 350 eV. The structures were scaled by 0.992 for PBEsol, which brings the pure host to that functional's own volume. HSE06 began from r²SCAN's spin, at the one k-point (¼, ¼, ¼) and with a coarser grid for the orbitals, and its energies add r²SCAN's change from those to its own mesh and grid. There is no spin–orbit coupling, and no vibration or temperature. Neighbours are listed out to 3.24 Å, or to 1.22 times the nearest one's distance if that is more. The clean fault's and the perfect crystal's values are from smaller cells, with their own meshes and cutoffs. VASP's warning BRMIX is harmless where it comes from starting a charged cell with neutral atoms' densities.", "known_errors": "No segregation energy has been checked against a measurement. Wider or longer cells moved ten guests' energies by 0.003 eV (3%) on average, and at most by 0.019. A search with about three times the starts, and harder shakes, changed one of 32 cases drawn at random by over 0.01 eV: an interstitial H, by 0.08. None of those guests had a lone pair. Any checks and tests that are quoted were made in another program, our DFT code, on like cells. On 33 cases in semiconductors, the two programs' segregation energies differed on average by 0.005 eV (2%) in r²SCAN and 0.004 (2%) in HSE06, and at most by 0.04 of 1.5 eV.", "segregation_energy_on_the_site_nearest_the_fault's_middle_eV": {"r2SCAN": 0.012, "HSE06": 0.014, "PBEsol": 0.011}, "agreement": "The methods agree on the sign. They span 0.003, or 24% of their mean size.", "lowest_site_near_the_fault": {"height_ang": 3.1, "segregation_energy_eV": {"r2SCAN": -0.004, "HSE06": -0.004, "PBEsol": -0.004}}, "sites": [{"height_ang": -0.44, "segregation_energy_eV": {"r2SCAN": 0.012, "HSE06": 0.014, "PBEsol": 0.011}, "r2SCAN": {"without_the_guest": {"stacking": "cubic", "neighbours_ang": "4 Cd at 2.660"}, "neighbours_ang": "4 Cd at 2.554", "move_off_the_site_ang": 0.01, "bader_charge_e": -0.7, "gap_on_a_mesh_that_misses_the_band_edges_eV": 1.4}}, {"height_ang": 3.1, "segregation_energy_eV": {"r2SCAN": -0.004, "HSE06": -0.004, "PBEsol": -0.004}, "r2SCAN": {"without_the_guest": {"stacking": "cubic", "neighbours_ang": "4 Cd at 2.662"}, "neighbours_ang": "4 Cd at 2.555", "move_off_the_site_ang": 0.01, "bader_charge_e": -0.7, "gap_on_a_mesh_that_misses_the_band_edges_eV": 1.41}}, {"height_ang": -3.98, "segregation_energy_eV": {"r2SCAN": 0.041}, "r2SCAN": {"without_the_guest": {"stacking": "hexagonal", "neighbours_ang": "3 Cd at 2.658, 1 Cd at 2.664"}, "neighbours_ang": "3 Cd at 2.553, 1 Cd at 2.558", "move_off_the_site_ang": 0.01, "bader_charge_e": -0.7, "gap_on_a_mesh_that_misses_the_band_edges_eV": 1.36}}, {"height_ang": -11.07, "segregation_energy_eV": {"r2SCAN": 0.051}, "r2SCAN": {"without_the_guest": {"stacking": "hexagonal", "neighbours_ang": "4 Cd at 2.661"}, "neighbours_ang": "4 Cd at 2.554", "move_off_the_site_ang": 0.01, "bader_charge_e": -0.7, "gap_on_a_mesh_that_misses_the_band_edges_eV": 1.33}}, {"height_ang": 13.74, "role": "the reference", "stands_at_eV": 0.0, "r2SCAN": {"without_the_guest": {"stacking": "hexagonal", "neighbours_ang": "4 Cd at 2.661"}, "neighbours_ang": "3 Cd at 2.554, 1 Cd at 2.558", "move_off_the_site_ang": 0.01, "bader_charge_e": -0.7, "gap_on_a_mesh_that_misses_the_band_edges_eV": 1.34}}], "clean_fault_r2SCAN": {"energy_mJ_per_m2": 1.7, "expansion_along_the_normal_ang": 0.0, "volume_for_each_site_ang3": 29.0}, "perfect_crystal_r2SCAN": {"space_group": "P6_3mc (186)", "unstrained_cell_to_which_the_indices_refer": {"a_ang": 4.347, "b_ang": 4.347, "c_ang": 7.089, "alpha": 90.0, "beta": 90.0, "gamma": 120.0}, "bulk_modulus_at_fixed_shape_and_sites_GPa": 52, "unstrained_gap_on_its_own_denser_mesh_eV": 1.08}, "structures_r2SCAN": {"about": "The atoms are those nearest the guest, in Å from it, with z along the fault's normal.", "cell_ang": [[13.04, -7.529, 0.0], [0.0, 15.057, 0.0], [-2.173, -1.255, 28.355]], "at_a_height_of_-0.44_ang": ["As 0.000 0.000 0.000", "Cd 2.085 1.208 0.843", "Cd -2.088 1.205 0.841", "Cd -0.001 -2.411 0.840", "Cd 0.001 0.003 -2.555", "Se -2.167 -1.250 -3.570", "Se 2.194 1.269 3.547", "Se -0.003 -2.536 3.545", "Se 2.171 -1.250 -3.569", "Se 4.360 0.021 0.013", "Se -2.166 -3.786 0.011", "Se 2.165 -3.786 0.012", "Se -2.200 1.269 3.546", "Se 0.002 2.508 -3.569", "Se 2.196 3.771 0.013", "Se -4.363 0.021 0.012", "Se -2.198 3.769 0.013"], "at_the_reference": ["As 0.000 0.000 0.000", "Cd 0.000 2.408 0.849", "Cd 2.086 -1.205 0.849", "Cd -2.086 -1.205 0.849", "Cd 0.005 0.003 -2.558", "Se -0.003 2.524 3.553", "Se 2.186 -1.265 3.553", "Se -2.190 -1.265 3.553", "Se 2.160 3.790 0.015", "Se 4.363 -0.025 0.015", "Se 2.202 -3.767 0.015", "Se -4.363 -0.025 0.014", "Se -2.161 3.790 0.015", "Se -2.202 -3.767 0.014", "Se -2.163 -1.248 -3.580", "Se 2.171 -1.249 -3.580", "Se 0.004 2.506 -3.580", "Cd -0.003 -0.002 4.375"]}, "run_times": ["r²SCAN relaxation of the perfect crystal, in VASP (4 atoms): 225 s on 16 vCPUs (AMD EPYC).", "r²SCAN relaxation of a fault, with single points of it and of the perfect crystal, in VASP, 2 runs (16 to 28 atoms): 248 to 739 s each on 32 vCPUs (AMD EPYC).", "a search of a guest's sites and forms on the learned potential PET-MAD (192 atoms): 64 s on 16 vCPUs (Intel Xeon).", "r²SCAN runs of the wide cell without a guest, in VASP, 2 runs (192 atoms): 2,038 to 6,526 s each on 32 vCPUs (AMD EPYC).", "r²SCAN relaxation and single point of a guest at one site, in VASP, 5 runs (192 atoms): 3,183 to 6,755 s each on 32 vCPUs (AMD EPYC).", "HSE06 single points on r²SCAN's structures, in VASP, 3 runs (192 atoms): 9,690 to 10,654 s each on 32 vCPUs (AMD EPYC).", "PBEsol search for the perfect crystal's volume, in VASP (4 atoms): 29 s on 16 vCPUs (Intel Xeon).", "PBEsol single points on r²SCAN's structures, in VASP, 3 runs (192 atoms): 825 to 1,023 s each on 32 vCPUs (AMD EPYC, Intel Xeon)."]}